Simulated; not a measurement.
{"property": "segregation of a dopant, solute or vacancy to a planar fault", "host": "AlN", "host_structure": "wurtzite", "fault": "inversion domain boundary of the type IDB* on (1 0 -1 0)", "guest": "Ga on a site of Al, neutral", "series": ["Guests on sites of Al at the inversion domain boundary of the type IDB* on (1 0 -1 0) in wurtzite AlN"], "definition": "A segregation energy is that of the cell with the guest at a site, less that with it at the reference, 9.0 Å from the fault's middle. A negative one means that the fault binds the guest. The two elements change places across the boundary, and one side is shifted by c/2, so that as built no like atoms bond. The record is for this charge alone, which needn't be the stable one.", "method": "r²SCAN in our DFT code, with plane waves and PAW, in a fixed periodic cell of 336 sites, in which the faults lie 19 Å apart and the guest 9.3 Å from its images. The learned potential PET-MAD, which knows no charge, relaxed 24 starts, with the guest or its neighbours pushed off each site. r²SCAN relaxed every atom, from each ideal site, shaken and without symmetry. The plane waves faded out smoothly about a cutoff of 510 eV, with Gaussian smearing of 0.01 eV, and energies are taken to zero width. The k-mesh was 2×2×1, shifted off Γ. Our DFT code's search for lower electronic states ran on each final structure, and included magnetic ones. HSE06 and PBEsol repeated the main sites as single points on r²SCAN's structures, at 480 and 480 eV. The structures were scaled by 1.002 for PBEsol, which brings the pure host to that functional's own volume. As one of a random few per cent, r²SCAN's single points were repeated in VASP 6.6.1, at 520 eV and from our DFT code's moments. There is no spin–orbit coupling, and no vibration or temperature. Neighbours are listed out to 2.30 Å, or to 1.22 times the nearest one's distance if that is more.", "known_errors": "No segregation energy has been checked against a measurement. Wider or longer cells moved ten guests' energies by 0.003 eV (3%) on average, and at most by 0.019. A search with about three times the starts, and harder shakes, changed one of 32 cases drawn at random by over 0.01 eV: an interstitial H, by 0.08. None of those guests had a lone pair.", "segregation_energy_on_the_site_nearest_the_fault's_middle_eV": {"r2SCAN": 0.048, "HSE06": 0.046, "PBEsol": 0.042, "r2SCAN in VASP": 0.052}, "agreement": "The methods agree on the sign. They span 0.01, or 21% of their mean size.", "lowest_site_near_the_fault": {"height_ang": -4.5, "segregation_energy_eV": {"r2SCAN": -0.001, "HSE06": -0.001, "PBEsol": -0.001, "r2SCAN in VASP": -0.002}}, "sites": [{"height_ang": -0.94, "segregation_energy_eV": {"r2SCAN": 0.048, "HSE06": 0.046, "PBEsol": 0.042, "r2SCAN in VASP": 0.052}, "r2SCAN": {"without_the_guest": {"neighbours_ang": "2 N at 1.874, 1 N at 1.883, 1 N at 1.921", "bader_charge_e": 2.5}, "neighbours_ang": "2 N at 1.918, 1 N at 1.937, 1 N at 1.992", "move_off_the_site_ang": 0.01, "bader_charge_e": 1.66, "gap_on_a_mesh_that_misses_the_band_edges_eV": 5.54}}, {"height_ang": -1.8, "segregation_energy_eV": {"r2SCAN": 0.068, "HSE06": 0.063, "PBEsol": 0.062, "r2SCAN in VASP": 0.071}, "r2SCAN": {"without_the_guest": {"neighbours_ang": "2 N at 1.871, 1 N at 1.890, 1 N at 1.896", "bader_charge_e": 2.51}, "neighbours_ang": "2 N at 1.919, 2 N at 1.944", "move_off_the_site_ang": 0.01, "bader_charge_e": 1.68, "gap_on_a_mesh_that_misses_the_band_edges_eV": 5.56}}, {"height_ang": -3.61, "segregation_energy_eV": {"r2SCAN": 0.002}, "r2SCAN": {"without_the_guest": {"neighbours_ang": "2 N at 1.887, 2 N at 1.895", "bader_charge_e": 2.5}, "neighbours_ang": "2 N at 1.937, 2 N at 1.948", "move_off_the_site_ang": 0.01, "bader_charge_e": 1.66, "gap_on_a_mesh_that_misses_the_band_edges_eV": 5.56}}, {"height_ang": -4.5, "segregation_energy_eV": {"r2SCAN": -0.001, "HSE06": -0.001, "PBEsol": -0.001, "r2SCAN in VASP": -0.002}, "r2SCAN": {"without_the_guest": {"neighbours_ang": "3 N at 1.888, 1 N at 1.901", "bader_charge_e": 2.5}, "neighbours_ang": "3 N at 1.938, 1 N at 1.952", "move_off_the_site_ang": 0.01, "bader_charge_e": 1.66, "gap_on_a_mesh_that_misses_the_band_edges_eV": 5.58}}, {"height_ang": -7.19, "segregation_energy_eV": {"r2SCAN": 0.0}, "r2SCAN": {"without_the_guest": {"neighbours_ang": "3 N at 1.888, 1 N at 1.900", "bader_charge_e": 2.5}, "neighbours_ang": "3 N at 1.939, 1 N at 1.951", "move_off_the_site_ang": 0.01, "bader_charge_e": 1.66, "gap_on_a_mesh_that_misses_the_band_edges_eV": 5.58}}, {"height_ang": 8.98, "role": "the reference", "stands_at_eV": 0.0, "r2SCAN": {"without_the_guest": {"neighbours_ang": "3 N at 1.888, 1 N at 1.900", "bader_charge_e": 2.5}, "neighbours_ang": "3 N at 1.938, 1 N at 1.951", "move_off_the_site_ang": 0.01, "bader_charge_e": 1.66, "gap_on_a_mesh_that_misses_the_band_edges_eV": 5.58}}], "relaxation_volume_at_the_reference_from_the_cell's_pressure_r2SCAN_ang3": 1.9, "clean_fault_r2SCAN": {"energy_mJ_per_m2": 245, "expansion_along_the_normal_ang": 0.029, "volume_for_each_site_ang3": 10.42}, "perfect_crystal_r2SCAN": {"space_group": "P6_3mc (186)", "unstrained_cell_to_which_the_indices_refer": {"a_ang": 3.107, "b_ang": 3.107, "c_ang": 4.979, "alpha": 90.0, "beta": 90.0, "gamma": 120.0}, "bulk_modulus_at_fixed_shape_and_sites_GPa": 211, "unstrained_gap_eV": 4.91}, "structures_r2SCAN": {"about": "The atoms are those nearest the guest, in Å from it, with z along the fault's normal.", "cell_ang": [[9.321, 0.0, 0.0], [0.0, 9.958, 0.0], [0.0, 0.0, 37.73]], "at_a_height_of_-0.94_ang": ["Ga 0.000 0.000 0.000", "N -1.594 0.592 -0.888", "N 1.594 0.592 -0.888", "N 0.000 0.066 1.936", "N 0.000 -1.992 0.028", "Al 0.000 -1.849 1.903", "N 0.000 3.048 0.008", "Al -1.558 2.477 -0.858", "Al 1.558 2.477 -0.858", "Al 1.558 -2.526 -0.853", "Al -1.558 -2.526 -0.853", "Al -1.558 -0.026 -2.670", "Al 1.558 -0.026 -2.670", "Al 3.115 -0.014 0.008", "Al -3.115 -0.014 0.008", "Al -1.560 0.667 2.763", "Al 1.560 0.667 2.763"], "at_the_reference": ["Ga 0.000 0.000 0.000", "N 1.591 -0.614 0.921", "N -1.591 -0.614 0.921", "N 0.000 -0.614 -1.840", "N 0.000 1.951 0.000", "Al 1.560 2.495 0.902", "Al -1.560 2.495 0.902", "Al 0.000 2.494 -1.803", "N 0.000 -3.085 0.000", "Al 0.000 -2.507 -1.800", "Al 1.557 -2.507 0.900", "Al -1.557 -2.507 0.900", "Al 3.114 -0.007 0.000", "Al -3.114 -0.007 0.000", "Al 1.558 -0.006 -2.700", "Al -1.558 -0.006 -2.700", "Al 1.558 -0.007 2.702", "Al -1.558 -0.007 2.702"]}, "run_times": ["r²SCAN relaxation of the perfect crystal, in our DFT code (4 atoms): 10 s on 8 vCPUs (AMD EPYC).", "a search of a boundary's structures on the learned potential PET-MAD (56 atoms): 50 s on 16 vCPUs (AMD EPYC).", "r²SCAN relaxation of a fault, with single points of it and of the perfect crystal, in our DFT code (56 atoms): 285 s on 16 vCPUs (AMD EPYC).", "a search of a guest's sites and forms on the learned potential PET-MAD (336 atoms): 147 s on 16 vCPUs (AMD EPYC).", "r²SCAN runs of the wide cell without a guest, in our DFT code, 2 runs (336 atoms): 13 to 100 s each on 16 vCPUs (AMD EPYC).", "r²SCAN relaxation and single point of a guest at one site, in our DFT code, 6 runs (336 atoms): 215 to 290 s each on 16 vCPUs (AMD EPYC).", "HSE06 single points on r²SCAN's structures, in our DFT code (336 atoms): 4,830 s on 32 vCPUs (Intel Xeon).", "PBEsol search for the perfect crystal's volume, in our DFT code (4 atoms): 4 s on 8 vCPUs (AMD EPYC).", "PBEsol single points on r²SCAN's structures, in our DFT code, 4 runs (336 atoms): 138 to 259 s each on 16 vCPUs (AMD EPYC 9755, Intel Xeon 6975P-C)."]}